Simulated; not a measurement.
{"formula": "Ba2HfTe2S2", "space_group": "I4/mmm", "property": "Seebeck coefficient against doping and temperature", "of": {"carriers": "holes"}, "method": {"name": "Boltzmann equation at a constant relaxation time, on r²SCAN's bands with spin–orbit coupling and without rVV10", "program": "The DFT code and BoltzTraP2 26.3.1", "known_error": "In our tests on 18 doped crystals with gaps under 1 eV in r²SCAN, it missed 76 measured coefficients by 24 μV/K in the median, and nine in ten by under 100. Our checks add no k-points between the lines that a note describes, so a value can occasionally be off by several times what they show, above all where many bands cross near an edge, as in a supercell."}, "notes": ["Each mass is that of one parabolic band with as many holes and the same conductivity or Seebeck coefficient. Those are of the holes alone, and count the undoped crystal's own among them.", "The values without an axis are for grains of all orientations side by side.", "While one sign of carrier conducts, the coefficient depends on how the relaxation time changes with energy, and not on its length. The second set of values has scattering in proportion to the density of states, which in doped crystals missed measurements by more, nearly always falling short, and sometimes had the wrong sign.", "Doping only moves the Fermi level in the static crystal's bands, which is crude at 10²¹ per cm³. Phonon drag and polarons are left out, and whether the crystal can be so doped or so heated isn't calculated.", "The remaining notes are on the crystal's structure and ground state.", "The ground state's two gaps alone don't show whether spin–orbit coupling has inverted the bands.", "With spin–orbit coupling a gap in r²SCAN+rVV10 is usually too narrow, unless the bands are inverted, so it needn't be nearer the real one than the gap without."], "caution": "Some of these results are doubtful; see the notes after them.", "values": {"net_doping_per_cm3": [1e+18, 1e+19, 1e+20, 1e+21], "seebeck_coefficient_microvolt_per_K": {"300 K": [366, 200, 85, 31], "600 K": [-27, 231, 151, 65], "900 K": [-68, 23, 192, 93]}, "seebeck_coefficient_with_scattering_by_density_of_states_microvolt_per_K": {"300 K": [294, 120, 35, -28], "600 K": [-14, 157, 72, -27], "900 K": [-119, -53, 90, -11]}, "seebeck_coefficient_by_axis_microvolt_per_K": {"a": {"300 K": [360, 208, 89, 36], "600 K": [-160, 175, 157, 75], "900 K": [-159, -83, 187, 104]}, "c": {"300 K": [371, 192, 79, 24], "600 K": [393, 299, 145, 52], "900 K": [358, 328, 199, 78]}}, "conductivity_over_relaxation_time_1e18_per_ohm_m_s": {"300 K": [0.073, 0.68, 5.5, 30], "600 K": [0.41, 0.67, 5.0, 28], "900 K": [1.6, 1.5, 4.3, 25]}, "conductivity_over_relaxation_time_by_axis_1e18_per_ohm_m_s": {"a": {"300 K": [0.052, 0.48, 4.4, 25], "600 K": [0.46, 0.56, 4.0, 24], "900 K": [1.9, 1.7, 3.6, 22]}, "c": {"300 K": [0.12, 1.1, 7.9, 39], "600 K": [0.29, 0.91, 7.1, 36], "900 K": [0.84, 1.2, 5.9, 31]}}, "undoped_seebeck_coefficient_microvolt_per_K": {"300 K": -108, "600 K": -83, "900 K": -77}, "undoped_seebeck_coefficient_with_scattering_by_density_of_states_microvolt_per_K": {"300 K": 142, "600 K": -61, "900 K": -125}, "undoped_seebeck_coefficient_by_axis_microvolt_per_K": {"a": {"300 K": -320, "600 K": -205, "900 K": -166}, "c": {"300 K": 578, "600 K": 408, "900 K": 361}}, "undoped_conductivity_over_relaxation_time_1e18_per_ohm_m_s": {"300 K": 0.014, "600 K": 0.41, "900 K": 1.6}, "undoped_conductivity_over_relaxation_time_by_axis_1e18_per_ohm_m_s": {"a": {"300 K": 0.017, "600 K": 0.5, "900 K": 2.0}, "c": {"300 K": 0.01, "600 K": 0.25, "900 K": 0.81}}, "undoped_carriers_of_each_sign_per_cm3": {"300 K": 8.8e+16, "600 K": 2.8e+18, "900 K": 1.2e+19}, "fermi_level_below_the_valence_band_top_eV": {"300 K": [-0.04, 0.03, 0.15, 0.42], "600 K": [-0.1, -0.03, 0.12, 0.38], "900 K": [-0.11, -0.08, 0.07, 0.34]}, "conductivity_mass_in_electron_masses": {"300 K": [0.39, 0.42, 0.51, 0.94], "600 K": [0.48, 0.49, 0.56, 1.0], "900 K": [0.61, 0.61, 0.67, 1.1]}, "seebeck_mass_in_electron_masses": {"300 K": [0.41, 0.45, 0.64, 1.0], "600 K": [0.56, 0.57, 0.67, 1.1], "900 K": [0.69, 0.7, 0.76, 1.1]}, "highest_power_factor_over_relaxation_time_1e10_W_per_m_K2_s": {"300 K": 4.0, "600 K": null, "900 K": 22}, "doping_at_that_power_factor_per_cm3": {"300 K": 8e+19, "600 K": null, "900 K": 5e+20}, "seebeck_coefficient_at_that_power_factor_microvolt_per_K": {"300 K": 93, "600 K": null, "900 K": 118}, "with_a_coefficient_of_at_least_100_microvolt_per_K": {"highest_power_factor_over_relaxation_time_1e10_W_per_m_K2_s": {"300 K": 4.0}, "doping_at_that_power_factor_per_cm3": {"300 K": 7e+19}, "seebeck_coefficient_at_that_power_factor_microvolt_per_K": {"300 K": 101}}, "gap_of_these_bands_eV": 0.25}, "structure": {"cell": {"a": 4.995, "c": 17.385}, "sites": [["Ba", "4e", 0, 0, 0.3689], ["Hf", "2a", 0, 0, 0], ["Te", "4e", 0, 0, 0.1674], ["S", "4c", 0, 0.5, 0]], "relaxed_in": "r²SCAN+rVV10", "starting_structure": "a guess, made by putting other elements into another crystal's structure, and relaxing or resizing it with learned potentials"}, "ground_state": {"method": "r²SCAN+rVV10", "program": "dft", "energy_above_hull_meV_per_atom": 0, "magnetic_order": "none"}, "notes_on_the_results": {"notes": ["The undoped crystal's own electrons and holes change the coefficient by 10 μV/K or more up to 10¹⁸ per cm³ at 300 K, up to 10¹⁹ at 600 K and up to 10²⁰ at 900 K, and the second set's often at heavier doping and lower temperature too. Those values, of which some even have their sign reversed, hang on the gap, and on giving electrons and holes the same relaxation time. r²SCAN usually makes a gap too narrow. HSE06 gives these bands a gap of 0.56 eV.", "The bands have a gap of 0.25 eV, against a gap of 0.46 eV without spin–orbit coupling.", "Within 0.3 eV of their top, the valence bands have maxima at Γ (one valley) and at Γ (one valley, 0.08 eV lower).", "The sums count the calculated bands' states within 1.2 eV of the band edges, with BoltzTraP2's limit on the Fermi function's argument (fd._FD_XMAX) set to 60. For the second set, our script finds the mean squared velocity at each energy in bins of 0.005 meV, on up to eight randomly shifted k-meshes.", "BoltzTraP2 interpolated the bands from 199 k-points that symmetry leaves distinct, and misses further points near the edges by about 1 meV. The crystal's lattice planes lie up to 8.7 Å apart, so each k-point near a band edge was put on a line of 12 across the zone, at right angles to those planes. As a check, the sums were repeated with lines of half as many, and with a Fourier series that is smoother from one line to the next, and on a coarser mesh of the interpolated bands, each time with other random shifts. That changes the given tables of Seebeck coefficients and conductivities by 4% or less, with a coefficient's size taken as at least 86 μV/K and at most 500. Any that it changes by over 5%, or doesn't give, is null, as is an axis's coefficient wherever its conductivity is. So is any mass or power factor that rests on one, or itself changes by over 10%, or whose best doping isn't settled.", "The undoped values hang on the gap, and the coefficient above all on the assumption that electrons and holes have the same relaxation time. At 300 K the two sets disagree even in its sign, so the bands alone don't settle it. At 300 K they hold only for a perfect crystal, since a real one's defects can outnumber so few carriers.", "The highest power factor is sought among the dopings of 10¹⁷ to 10²¹ per cm³ that give the coefficient the carriers' own sign, and leave the Fermi level within 0.5 eV of the gap. At 300 K its coefficient is under 100 μV/K in size, so the carriers' own conduction of heat would leave a poor thermoelectric.", "The remaining notes are on the crystal's structure and ground state.", "In r²SCAN+rVV10, a gap as narrow as this crystal's is often half the real one, or less."]}, "run_times": {"this_property": ["r²SCAN single point, 2 runs (7 atoms): 7 s (75 k-points) and 16 s (243 k-points) on 4 vCPUs (AMD EPYC).", "r²SCAN single point with band energies, 2 runs (7 atoms, 100 k-points): 10 s (bands at 3 k-points) and 16 s (bands at 60 k-points) on 4 vCPUs (AMD EPYC).", "r²SCAN+SOC single point with band energies, 3 runs (7 atoms, 100 k-points): from 17 s (bands at 56 k-points) to 22 s (bands at 52 k-points) on 16 vCPUs (Intel Xeon), summing to 59 s.", "r²SCAN+SOC single point with band energies (7 atoms, 100 k-points, bands at 95 k-points): 79 s on 4 vCPUs (Intel Xeon).", "BoltzTraP2, band interpolation and Boltzmann transport, 4 runs (7 atoms, 7 bands): from 8 s to 23 s (both of those: 199 irreducible k-points) on 4 vCPUs (AMD EPYC), summing to 53 s.", "BoltzTraP2, band interpolation and search for valleys (7 atoms, 7 bands, 110 irreducible k-points): 3 s on 4 vCPUs (AMD EPYC).", "Together these used 28 vCPU-minutes."]}}